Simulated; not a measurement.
{"formula": "LiH2At", "space_group": "Cmcm", "property": "orbital make-up of the electronic states", "method": {"name": "r²SCAN+rVV10, with Löwdin's projections of the states", "program": "our DFT code", "known_error": "In our tests on 61 crystals, our DFT code and VASP agreed within 0.05 eV on a centre and 1 point on a share nine times in ten, but another choice of orbitals often changes a share by 10 to 60% of itself, and typically moves a centre by 0.1 eV, or by 0.3 for an early metal's d and 0.7 for a metal's p."}, "notes": ["Our DFT code projects the states on free atoms' orbitals, made orthogonal by Löwdin's method, and our own script averages over energy, so counts and shares are approximate.", "A shell's centre is the mean energy of the middle 80% of its filled states, over all its element's atoms, and its marks are the means around their 10% and 90% points. Its count includes its share of the bonds, so a formally empty shell has one too.", "Energies are from the valence-band top, and states are counted down to −12 eV, or −17 for At 6p. A shell may have gaps between its marks, so its centre is a mean and needn't be a level. Weight in a distant band can pull a mark far out, and the centre too.", "The shares of the highest filled and the lowest empty state are means over any states that are degenerate with them. Those within 0.3 eV can differ, since a flatter band nearby can outweigh that state.", "These states are calculated without spin–orbit coupling, which would split At 6p.", "The remaining notes are on the crystal's structure and ground state.", "Nearly all the compounds of At from which the hull is built are copies of like elements' compounds, so a missing competing phase is likelier than usual.", "Spin–orbit coupling, left out unless a result names it, is strong in At. In our r²SCAN tests it raised four astatides' formation energies by 0.2 eV per At atom, lowered KAtF₄'s by as much, and narrowed the astatides' gaps by up to 0.9 eV.", "The gap in r²SCAN+rVV10 is typically 20 to 30% too narrow, by our tests.", "With spin–orbit coupling a gap in r²SCAN+rVV10 is usually too narrow, so it needn't be nearer the real one than the gap without."], "caution": "Some of these results are doubtful; see the notes after them.", "structure": {"cell": {"a": 4.82, "b": 14.055, "c": 4.976}, "sites": [["Li", "4c", 0, 0.245, 0.25], ["H", "8f", 0, 0.4396, 0.6751], ["At", "4c", 0, 0.8579, 0.25]], "relaxed_in": "r²SCAN+rVV10", "starting_structure": "a guess, made by putting other elements into another crystal's structure, with its cell estimated from like compounds, by learned potentials and a fit to DFT's volumes"}, "values": {"filled_shells": {"H 1s": {"electrons_per_atom": 1.0, "centre_eV": -4.86, "lower_mark_eV": -5.3, "upper_mark_eV": -4.1}, "At 6p": {"electrons_per_atom": 5.6, "centre_eV": -0.99, "lower_mark_eV": -1.7, "upper_mark_eV": -0.3}}, "shares_within_0.3_eV_of_the_valence_band_top_percent": {"At 6p": 99, "the rest": 1}, "shares_within_0.3_eV_of_the_conduction_band_bottom_percent": {"H 1s": 20, "At 6p": 8, "the rest": 72}, "shares_of_the_highest_filled_state_percent": {"At 6p": 99, "the rest": 1}, "shares_of_the_lowest_empty_state_percent": {"H 1s": 23, "At 6p": 8, "the rest": 69}}, "ground_state": {"method": "r²SCAN+rVV10", "program": "our DFT code", "energy_above_hull_meV_per_atom": 18, "magnetic_order": "none"}, "notes_on_the_results": {"notes": ["The rest of the states lies in shells that aren't named, such as most elements' outer s, or in no orbital, as between the atoms. At the conduction-band bottom it is so large that the named shells are a poor description. Most metals' empty p shells aren't projected on, so their neighbours' counts and shares take in part of that weight."]}, "run_times": {"this_property": ["Our DFT code, r²SCAN+rVV10 single point with density of states (8 atoms, 180 k-points, 1,584-point k-mesh for the density of states): 16 s on 16 vCPUs (Intel Xeon)."]}}